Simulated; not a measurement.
{"formula": "As2Se", "space_group": "P-3m1", "property": "Bader charges", "method": {"name": "r²SCAN+rVV10, with Bader's analysis of the density", "program": "our DFT code", "known_error": "In our tests on over 100 crystals, our DFT code's and VASP's mean charges of an element differed by 0.01 e in the median, and by about 0.3 e at most, in perchlorates, where our DFT code's match a calculation with all the electrons."}, "notes": ["Sites are numbered by element in the order of the structure's list, and are given only where an element's atoms differ by 0.05 e or more.", "A Bader charge is not an oxidation state: in a salt it's usually smaller, and in an alloy it also counts how the atoms share the space.", "Our own script averages the atoms' charges, and gives any maximum of the density on a bond between two like atoms of a non-metal or metalloid to those atoms.", "Electrons between the atoms, as in an electride, count as an atom's unless the density has a maximum there."], "caution": "The crystal's structure or ground state is in some doubt; see the notes after the results.", "structure": {"cell": {"a": 3.748, "c": 16.907}, "sites": [["As", "2c", 0, 0, 0.3549], ["As", "2d", "1/3", "2/3", 0.1035], ["As", "2d", "1/3", "2/3", 0.4316], ["Se", "1a", 0, 0, 0], ["Se", "2d", "1/3", "2/3", 0.8101]], "relaxed_in": "r²SCAN+rVV10", "starting_structure": "a guess, made by putting other elements into a structure that a learned potential had relaxed, and scaling its cell"}, "values": {"mean_charges_e": {"As": 0.21, "Se": -0.42}, "charges_of_unlike_sites_e": {"As1": 0.02, "As2": 0.6, "As3": 0.0, "Se1": -0.5, "Se2": -0.38}, "mean_basin_volumes_Å3": {"As": 21.4, "Se": 25.8}}, "ground_state": {"method": "r²SCAN+rVV10", "program": "our DFT code", "energy_above_hull_meV_per_atom": 27, "magnetic_order": "none"}, "notes_on_the_results": {"notes": ["The remaining notes are on the crystal's structure and ground state.", "The ground state's bands, in r²SCAN+rVV10, touch or overlap only slightly, and that functional can close a real gap."]}, "run_times": {"this_property": ["Our DFT code, r²SCAN+rVV10 single point with Bader charges (9 atoms, 441 k-points): 24 s on 4 vCPUs (AMD EPYC)."]}}